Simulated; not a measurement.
{"series": "Thermal ALD on β-Mo₂N(001) from MoCl4", "what_changes": "the co-reactant", "about": "These values are gathered from the members' own records, and the series may have further members that aren't given here. A pair of members is compared in the methods that have both. The methods disagree on it if two put it in opposite orders, each by more than any stated margin, and it's otherwise too close to tell if one is within that margin. Signs are counted likewise. A percentage is null where the mean size is within the margin. Agreement between methods doesn't show that they're right.", "quantities": [{"quantity": "the width of the film's window of self-limited growth up to 400 °C, in K (25 for each temperature in it)", "methods_and_checks": ["Our own mean-field simulations of thermal ALD on one face of the film, every 25 °C from 50 to 650 °C, with rate constants from plane-wave DFT: rev-vdW-DF2's structures and vibrations, and each functional's single points. Doses are 10 Pa of the precursor for 2 s and 100 Pa of each co-reactant for 10 s. optB88-vdW is close kin to rev-vdW-DF2, and RPBE has no dispersion, which can give a molecule a false barrier to landing. The model has only the film's own surface and buries free carbon only where a quantity says so, so it can miss the decomposition that ends a real window. It assumes that by-products never return, so that an uphill cycle can run, that a dose of Si or B limits itself, and that just one layer of a compound film can react in a cycle, and mixes freely. It also assumes that H and a co-reactant's own species don't crowd the precursor's, though in DFT's layers they do. Many windows rest on that, so a note gives rev-vdW-DF2's value with shared crowding where it differs. Each cycle has its own list of steps, whose choice can change a carbon-bearing precursor's growth hundreds of times, and decide whether there is any. A full layer can jam, since a step's products need their whole size in it, which can give a false lack of growth. Growth can be very sensitive to those sizes: making one residue 7% smaller cut one cycle's a hundredfold, and giving fragments that differ only in H their own sizes, in place of one, moved some onsets by over 200 K, in several functionals alike. Growth counts as the film's where it's near its composition, the precursor doesn't go on depositing with its residues, and no one foreign solid stays favoured, with over one atom a nm² of its foreign elements on the face, through all the doses (in unlimited growth, the precursor's) of the last cycle, or of most of the last ones where they swing. One usually is after some dose, so a real film may be impure. Growth doesn't count as self-limited where a longer dose of the precursor, or of a co-reactant with Al or Zn, was found to raise the deposit steeply, to several layers. All four functionals put every checked deposition from a halide, a carbonyl or RuO4 too far uphill, by about half of its enthalpy's mean size, so a lack of growth, or etching, may be false even where they agree. This model missed our pass mark against published processes (70% of each outcome right, and temperatures within 50 K, better than guessing their median and 75% in order). So did an earlier version, whose cases guided its changes. It ran at its own doses, on flat faces, and is fitted to no case, but wasn't built blind to any. Growth counted, self-limited or not, at any temperature that the paper tried, unless one foreign solid stayed favoured. The figures are rev-vdW-DF2's. Its new cases are too few for a pass. Of 6 processes that grew the metal, it grew it in 3, but all of those are just old cases with one more dose. In 6 that grew an oxide or a nitride, it grew no metal, but nothing else either. For 7 precursors, its temperatures of decomposition were a mean 219 K from the published ones (42% of the absolute temperature; +162 K with its sign), or 120 K (23%; +40 K) if their carbon can become graphite, against 85 K for guessing their median. Many of the published ones are only upper bounds, and one is disputed. On the old cases, which are no test of the changes, it grew the metal in 19 of the 24 that did (RPBE in 4, and rev-vdW-DF2 in 2 if every adsorbate crowds every other), and wrongly in 3 of the 11 that didn't. It was off by 78 K (16%; +58 K) in 18 lowest reported temperatures of growth, against 47 K for guessing, and by 267 K (50%; +255 K) in 8 of decomposition, or 126 K (24%; +37 K) with graphite, against 86 K. Temperatures outside 50 to 650 °C count as those ends, and without graphite 9 of the 15 precursors didn't decompose below 650 °C. Most of the processes that grew the metal burn the ligands of Ru, Rh or Ir, and none confirms the model's growth from a chloride, or of a silicide or an aluminide. The model also missed our pass mark on published processes for Co, Cu, Ni, Pt, W and four nitrides, with no silicide or aluminide among them. They were listed beforehand, but the model was then changed after runs on closely related cycles, and a few weren't calculated. In rev-vdW-DF2 it grew the metal in 13 of 15 that did (7 if every adsorbate crowds every other, and 4 in RPBE), though two of those were only a Cu precursor's own decomposition. The count stayed at 13 until more of nitrogen's steps were added, which made it 14, but that came after these results had been seen, so the gain is no test. It grew the metal in just 2 of 12 more that had been set aside as poorer tests. It grew a conducting nitride in 2 of 10 that did, and only from 450 °C. Of 28 that gave an oxide, another nitride or nothing, it wrongly grew the conductor in 11 (4 with that crowding), and nothing in 14. With O₂ or O₃ as the only co-reactant, all 12 processes of Co, Cu, Ni and W really gave oxides, but it gave the metal in 7. It was off by a mean 122 K (23% of the absolute temperature; +89 K with its sign) in 11 lowest reported temperatures of growth, most of all on the nitrides, against 79 K for guessing their median. In 11 temperatures of decomposition, many only bounds and none on Cu or Ni, it was off by 264 K (51%; +264 K), or 135 K (26%; +84 K) with graphite, against 66 K. Those figures count as 650 °C the 2 that didn't grow below that, and the 7 that didn't decompose (1 with graphite)."], "members": [{"member": "(CH3)2NNH2", "note": "On a nitride the model has only some of the states through which a real cycle may run, and the metal has to lose its halogens and organic ligands before it joins the film. That can decide the outcome, so a lack of growth may be false.", "rev-vdW-DF2": 0.0, "r²SCAN+rVV10": 0.0, "optB88-vdW": 0.0, "RPBE": 0.0}, {"member": "(CH3)3CNH2", "note": "On a nitride the model has only some of the states through which a real cycle may run, and the metal has to lose its halogens and organic ligands before it joins the film. That can decide the outcome, so a lack of growth may be false.", "rev-vdW-DF2": 0.0, "r²SCAN+rVV10": 0.0, "optB88-vdW": 0.0, "RPBE": 0.0}, {"member": "H2 and then NH3", "note": "On a nitride the model has only some of the states through which a real cycle may run, and the metal has to lose its halogens and organic ligands before it joins the film. That can decide the outcome, so a lack of growth may be false. In rev-vdW-DF2 a deposit of another composition grows at 400 to 625 °C, which doesn't count as the film. At 400 °C the solids gain 1.0 N for each Mo. MoCl3 leaves as fast as its vapour pressure in the model allows at 350 to 375 °C in r²SCAN+rVV10. That rate is an upper bound, and the pressure can be several powers of ten off, so any etching, onset or end of growth there is unsure. Near or below the simulated amounts of N*, DFT's layers rebuild the face or react, so their saturation is unsure, and a real face may go on reacting.", "rev-vdW-DF2": 0.0, "r²SCAN+rVV10": 0.0, "optB88-vdW": 0.0, "RPBE": 0.0}, {"member": "N2H4", "note": "On a nitride the model has only some of the states through which a real cycle may run, and the metal has to lose its halogens and organic ligands before it joins the film. That can decide the outcome, so a lack of growth may be false. MoCl3 leaves as fast as its vapour pressure in the model allows at 350 °C in r²SCAN+rVV10. That rate is an upper bound, and the pressure can be several powers of ten off, so any etching, onset or end of growth there is unsure. Near or below the simulated amounts of N*, DFT's layers rebuild the face or react, so their saturation is unsure, and a real face may go on reacting.", "rev-vdW-DF2": 0.0, "r²SCAN+rVV10": 0.0, "optB88-vdW": 0.0, "RPBE": 0.0}, {"member": "NH3", "note": "On a nitride the model has only some of the states through which a real cycle may run, and the metal has to lose its halogens and organic ligands before it joins the film. That can decide the outcome, so a lack of growth may be false. Near or below the simulated amounts of N*, DFT's layers rebuild the face or react, so their saturation is unsure, and a real face may go on reacting.", "rev-vdW-DF2": 0.0, "r²SCAN+rVV10": 0.0, "optB88-vdW": 0.0, "RPBE": 0.0}, {"member": "NH3 and then H2", "note": "On a nitride the model has only some of the states through which a real cycle may run, and the metal has to lose its halogens and organic ligands before it joins the film. That can decide the outcome, so a lack of growth may be false. In rev-vdW-DF2 a deposit of another composition grows at 400 to 625 °C, which doesn't count as the film. At 400 °C the solids gain 1.0 N for each Mo. MoCl3 leaves as fast as its vapour pressure in the model allows at 350 to 375 °C in r²SCAN+rVV10. That rate is an upper bound, and the pressure can be several powers of ten off, so any etching, onset or end of growth there is unsure. Near or below the simulated amounts of N*, DFT's layers rebuild the face or react, so their saturation is unsure, and a real face may go on reacting.", "rev-vdW-DF2": 0.0, "r²SCAN+rVV10": 0.0, "optB88-vdW": 0.0, "RPBE": 0.0}], "agreement": {"margin": 25.0, "all methods but RPBE": {"on_each_member's_sign": {"agree": 0, "disagree": 0, "too_close_to_tell": 6}, "on_each_pair's_order": {"agree": 0, "disagree": 0, "too_close_to_tell": 15}}, "all methods": {"on_each_member's_sign": {"agree": 0, "disagree": 0, "too_close_to_tell": 6}, "on_each_pair's_order": {"agree": 0, "disagree": 0, "too_close_to_tell": 15}}, "r²SCAN+rVV10 against rev-vdW-DF2": {"on_each_member's_sign": {"agree": 0, "disagree": 0, "too_close_to_tell": 6}, "on_each_pair's_order": {"agree": 0, "disagree": 0, "too_close_to_tell": 15}, "mean_difference": 0.0, "mean_absolute_difference_as_percent_of_the_mean_size": null, "mean_absolute_difference_in_changes_between_members_as_percent_of_their_mean_size": null}, "optB88-vdW against rev-vdW-DF2": {"on_each_member's_sign": {"agree": 0, "disagree": 0, "too_close_to_tell": 6}, "on_each_pair's_order": {"agree": 0, "disagree": 0, "too_close_to_tell": 15}, "mean_difference": 0.0, "mean_absolute_difference_as_percent_of_the_mean_size": null, "mean_absolute_difference_in_changes_between_members_as_percent_of_their_mean_size": null}, "RPBE against rev-vdW-DF2": {"on_each_member's_sign": {"agree": 0, "disagree": 0, "too_close_to_tell": 6}, "on_each_pair's_order": {"agree": 0, "disagree": 0, "too_close_to_tell": 15}, "mean_difference": 0.0, "mean_absolute_difference_as_percent_of_the_mean_size": null, "mean_absolute_difference_in_changes_between_members_as_percent_of_their_mean_size": null}}}]}